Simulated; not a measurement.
{"material": "P6₃/mmc Os(10-11) on Pmc2₁ ScAlN₂(110) [wurtzite (10-10)]", "family": "metals on semiconductors and insulators", "design": {"substrate": "ScAlN2", "film": "Os", "fit": 1}, "method": "One abrupt interface between two stoichiometric slabs in vacuum, at 0 K, with the film strained to the substrate. Indices are on the axes of each space group's standard setting. Each crystal was relaxed beforehand in r²SCAN+rVV10 in VASP. The learned potential PET-MAD ranked its faces and endings, and with D3 chose the arrangement, and but for magnetic metals and some other magnets set the film's thinning and inner displacements and each slab's far face, which DFT holds as they are. r²SCAN+rVV10 in our DFT code (PAW, 480 eV, dipole correction) relaxed up to 6 Å on each side of the interface, and the same atoms of each slab alone, for up to three pairs of endings. The values are those of the pair with the highest work of separation less the cost of its two cuts, which is the potential's less what the bare slabs gain in DFT. Band edges are those of the unstrained bulk crystals in HSE06, plus any spin–orbit shift from r²SCAN in VASP, lined up by the atoms' potentials in each slab's middle, and followed to the interface along any field there.", "check_against_measurements": {"summary": "The barriers were compared with published measurements on 249 pairs, whatever face was measured and with a pair's two barriers related by its measured gap, and were 0.45 eV off for electrons and 0.53 for holes (root mean square), with the largest misses on wide gaps. Their differences between two substrates under one metal beat predicting none, though for electrons only narrowly without the gaps of over 5 eV, but those between two metals on one substrate didn't: they were 0.44 eV off against 0.38, though 70% of those measured at 0.2 eV or more had the right sign. The works were compared with those of 62 pairs, mostly from liquid drops on ceramics or glass and then raised by 28% (the median by which the solid metals' calculated surface energies exceed their liquids' measured surface tensions), and were 0.76 J/m² too high on average, most of all on nitrides, SiC and diamond, and their differences were worse than predicting none (1.04 against 0.54 J/m²). The dipole is unchecked. Where two metals' barriers were calculated to differ by 0.65 eV or more, the measured difference was typically a third of that, so a ranking of metals is the calculation's, and may not hold in real contacts. The 25 electron barriers that were calculated at 0.6 eV or less, with 1.5 eV or more for holes, were 0.5 eV too low on average. About a fifth of the library was added after this comparison: most of its magnets, ordered alloys and semimetals, every crystal of over 24 atoms, and those with Pr, Nd or a noble gas. Eleven electron barriers with those metals, seven of them Cr's, were then 0.77 eV off, or 0.43 without Cr on BN, which was 2.2 eV too low. Three more were stopped unfinished.", "properties": {"electron barrier": {"bar": "missed, with an error in a change of substrate of 0.63 eV, against a bar of 0.40 and 1.31 for predicting no change", "least_change_taken_as_resolved": "0.65 eV"}, "hole barrier": {"bar": "missed, with an error in a change of substrate of 0.80 eV, against a bar of 0.40 and 1.71 for predicting no change", "least_change_taken_as_resolved": "0.8 eV"}}, "failed": {"a barrier's change between two metals on one substrate": "an error of 0.44 eV, against a bar of 0.40 and 0.38 for predicting no change", "work of separation": "an error in a change of 1.04 J/m², against a bar of 0.45 and 0.54 for predicting no change"}}, "known_limit": "Against measurements of liquid metals on crystals with a gap, this method's works of separation did worse than predicting no change. They are those of ideal, clean faces, and can be many times the measured ones, above all on diamond, SiC and nitrides.", "warnings": ["ScAlN₂ is a small ordered cell, which stands for a crystal whose mixed atoms are usually disordered. Its gap and band edges may differ from a random one's by a few tenths of an eV.", "Nothing tests how far the two crystals would react in time, or whether this interface could be grown. Other faces, endings or oxygen contents can give very different values."], "substrate": {"formula": "ScAlN2", "space_group": "Pmc2_1", "lattice_lengths_A": [3.322, 5.916, 4.934], "face": "(110)", "cells_in_the_ending": 1, "outer_planes_before_relaxing": "ScAlN₂, ScAlN₂ at 1.0 Å, ScAlN₂ at 3.0 Å", "on_the_relaxed_bare_face": "each element's outermost atom lies at a depth of 0.0 Å for Sc, 0.1 Å for N and 0.5 Å for Al", "hse06_gap_eV": 4.21, "r2scan_rvv10_gap_without_spin_orbit_coupling_eV": 3.37, "spin_orbit_coupling_included": false, "bare_ionisation_energy_eV": 5.17, "bare_electron_affinity_eV": 0.96}, "film": {"formula": "Os", "space_group": "P6_3/mmc", "lattice_lengths_A": [2.728, 2.728, 4.315], "face": "(10-11)", "cells_in_the_ending": 1, "outer_planes_before_relaxing": "Os, Os at 0.3 Å, Os at 2.1 Å, Os at 2.4 Å", "note": "The lattice lengths are the unstrained crystal's, and the bare levels the strained film's.", "bare_work_function_eV": 5.4}, "fit": "5 cells of Os(10-11) on 2 of ScAlN₂(110), with [4-51-3] along [1-11], in 66.9 Å² and 172 atoms; the film is strained by +0.3% and −0.5% in the plane and +0.2% along its normal", "values": {"electron_barrier_eV": 2.16, "hole_barrier_eV": 2.05, "work_of_separation_J_per_m2": 3.13, "shortest_distance_across_A": 2.0, "interface_dipole_eV": 2.27}, "standard_errors": {}, "definitions": {"electron_barrier_eV": "The substrate's conduction edge less the Fermi level.", "hole_barrier_eV": "The Fermi level less the substrate's valence edge.", "work_of_separation_J_per_m2": "The energy to part the interface into two relaxed slabs, with the film still strained.", "shortest_distance_across_A": "The shortest distance between an atom of the substrate and one of the film.", "interface_dipole_eV": "How far joining raises the film's levels against the substrate's, from where a common vacuum level puts them."}, "search": ["the learned potential PET-MAD, with D3's dispersion, relaxed 32 placings, and has a work of separation of 3.21 J/m² for this one", "ScAlN₂ ends, before relaxing and in one cell of its face, in ScAlN₂, ScAlN₂ at 1.0 Å, ScAlN₂ at 3.0 Å", "Os ends, before relaxing and in one cell of its face, in Os, Os at 0.3 Å, Os at 2.1 Å, Os at 2.4 Å", "ScAlN₂'s indices are on its ordered cell's axes, and its (110) is the (10-10) face of its parent wurtzite"], "other_endings": [], "bonding": "shortest distance across 2.00 Å (Os–N, the film's atom first); contacts within 1.17 times their covalent radii and 0.7 Å of both atoms' shortest: Os–N 9.0 per nm² at 2.00–2.31 Å, Os–Sc 4.5 per nm² at 2.56–2.91 Å, Os–Al 6.0 per nm² at 2.56–2.94 Å", "structure": {"cell_A": [[4.934, 6.784, 0.0], [-4.934, 6.784, 0.0], [0.0, 0.0, 44.8]], "symbols": "N Sc Al N N Al Sc N N Sc Al N N Al Sc N N Sc Al N N Al Sc N N Sc Al N N Al Sc N N Sc Al N N Al Sc N N Sc Al N N Al Sc N N Sc Al N N Al Sc N N Sc Al N N Al Sc N N Sc Al N N Al Sc N N Sc Al N N Al Sc N N Sc Al N N Al Sc N N Sc Al N N Al Sc N N Sc Al N N Al Sc N N Sc Al N N Al Sc N Os Os Os Os Os Os Os Os Os Os Os Os Os Os Os Os Os Os Os Os Os Os Os Os Os Os Os Os Os Os Os Os Os Os Os Os Os Os Os Os Os Os Os Os Os Os Os Os Os Os Os Os Os Os Os Os Os Os Os Os", "substrate_atoms": 112, "positions_from_the_learned_potential_A": [[-0.44, 11.51, 7.08], [2.52, 4.68, 6.92], [-2.27, 8.01, 7.4], [-0.53, 7.91, 7.03], [1.93, 6.41, 7.85], [0.04, 6.36, 7.88], [-0.01, 9.66, 7.91], [-2.77, 9.68, 8.01], [4.61, 6.38, 9.85], [2.46, 6.29, 9.88], [-2.37, 9.66, 9.93], [-0.5, 9.54, 9.93], [-2.96, 8.08, 10.74], [0.08, 1.21, 10.81], [-0.01, 11.3, 10.85], [2.16, 4.48, 10.9], [-0.31, 8.01, 12.71], [-2.47, 7.97, 12.74], [2.56, 4.5, 12.78], [-0.5, 11.18, 12.84], [1.97, 2.95, 13.65], [0.09, 2.85, 13.71], [-0.0, 12.94, 13.75], [2.16, 6.12, 13.78], [-0.31, 9.64, 15.61], [-2.47, 9.59, 15.63], [2.56, 6.12, 15.68], [-0.5, 12.8, 15.74], [1.97, 4.58, 16.55], [0.09, 4.47, 16.6], [-0.0, 7.78, 16.65], [-2.77, 7.74, 16.67], [-0.31, 11.26, 18.51], [2.46, 4.44, 18.53], [-2.38, 7.75, 18.57], [-0.5, 7.64, 18.63], [1.97, 6.2, 19.44], [0.09, 6.1, 19.5], [-0.0, 9.41, 19.55], [-2.77, 9.37, 19.57], [-0.31, 12.92, 21.4], [2.46, 6.1, 21.43], [-2.38, 9.38, 21.47], [-0.51, 9.29, 21.52], [-2.97, 7.87, 22.41], [0.08, 0.97, 22.38], [0.01, 11.07, 22.37], [2.13, 4.22, 22.47], [-0.33, 7.76, 24.25], [-2.49, 7.78, 24.41], [2.55, 4.24, 24.32], [-0.54, 10.95, 24.34], [1.89, 2.84, 25.5], [-0.02, 2.62, 25.29], [-0.03, 12.75, 25.25], [2.07, 5.78, 25.44], [-0.44, 4.73, 7.08], [-2.42, 4.68, 6.92], [2.67, 8.01, 7.4], [-0.53, 1.12, 7.03], [-3.0, 6.41, 7.85], [0.04, 13.14, 7.88], [-0.01, 2.88, 7.91], [2.16, 9.68, 8.01], [-0.33, 6.38, 9.85], [-2.48, 6.29, 9.88], [2.57, 9.66, 9.93], [-0.5, 2.75, 9.93], [1.97, 8.08, 10.74], [0.08, 7.99, 10.81], [-0.01, 4.52, 10.85], [-2.78, 4.48, 10.9], [-0.31, 1.23, 12.71], [2.46, 7.97, 12.74], [-2.38, 4.5, 12.78], [-0.5, 4.39, 12.84], [1.97, 9.74, 13.65], [0.09, 9.63, 13.71], [-0.0, 6.16, 13.75], [-2.77, 6.12, 13.78], [-0.31, 2.85, 15.61], [2.46, 9.59, 15.63], [-2.38, 6.12, 15.68], [-0.5, 6.02, 15.74], [-2.96, 4.58, 16.55], [0.09, 11.26, 16.6], [-0.0, 1.0, 16.65], [2.16, 7.74, 16.67], [-0.31, 4.48, 18.51], [-2.47, 4.44, 18.53], [2.56, 7.75, 18.57], [-0.5, 0.86, 18.63], [-2.96, 6.2, 19.44], [0.09, 12.88, 19.5], [-0.0, 2.63, 19.55], [2.16, 9.37, 19.57], [-0.3, 6.13, 21.4], [-2.46, 6.12, 21.42], [2.56, 9.37, 21.45], [-0.5, 2.51, 21.52], [1.98, 7.85, 22.41], [0.09, 7.75, 22.37], [-0.01, 4.28, 22.39], [-2.77, 4.23, 22.38], [-0.34, 1.02, 24.26], [2.44, 7.75, 24.43], [-2.37, 4.26, 24.23], [-0.5, 4.15, 24.37], [1.92, 9.59, 25.17], [0.04, 9.39, 25.17], [-0.13, 5.93, 25.34], [-2.81, 5.84, 25.14], [3.69, 8.38, 37.88], [1.45, 9.74, 37.6], [-0.14, 8.38, 35.91], [2.53, 8.38, 35.6], [1.03, 9.73, 33.82], [-1.25, 2.95, 33.47], [2.15, 8.38, 31.75], [-0.12, 9.74, 31.41], [-1.62, 2.94, 29.66], [1.05, 8.39, 29.3], [-0.55, 9.75, 27.66], [2.07, 9.7, 27.17], [-1.24, 4.31, 37.88], [-3.48, 5.66, 37.6], [-0.14, 11.09, 35.91], [-2.41, 4.31, 35.6], [-3.91, 5.66, 33.82], [-1.25, 5.66, 33.47], [-2.78, 4.31, 31.75], [-0.12, 12.44, 31.41], [-1.62, 5.66, 29.65], [1.07, 11.08, 29.29], [-0.54, 12.43, 27.75], [-2.82, 5.7, 27.22], [-1.24, 7.02, 37.88], [-3.48, 8.38, 37.6], [-0.14, 0.24, 35.91], [-2.41, 7.02, 35.6], [1.03, 1.59, 33.82], [-1.25, 8.38, 33.47], [-2.78, 7.02, 31.75], [-0.12, 1.6, 31.41], [-1.64, 8.4, 29.68], [-3.88, 7.03, 29.3], [-0.59, 1.58, 27.63], [-2.82, 8.44, 27.28], [-1.24, 9.74, 37.88], [1.45, 4.31, 37.6], [-0.14, 2.95, 35.91], [-2.41, 9.73, 35.6], [1.03, 4.31, 33.82], [-1.25, 11.09, 33.47], [-2.78, 9.73, 31.76], [-0.12, 4.31, 31.41], [-1.66, 11.08, 29.67], [1.02, 2.95, 29.31], [-0.61, 4.28, 27.63], [2.11, 4.32, 27.08], [3.69, 5.67, 37.88], [1.45, 7.02, 37.6], [-0.14, 5.66, 35.91], [2.53, 5.66, 35.6], [1.03, 7.02, 33.82], [3.68, 7.02, 33.47], [2.15, 5.66, 31.75], [-0.12, 7.02, 31.4], [3.29, 7.02, 29.69], [1.02, 5.65, 29.31], [-0.58, 7.06, 27.7], [2.12, 6.95, 27.29]], "relaxed_positions_A": [[-0.44, 11.51, 7.08], [2.52, 4.68, 6.92], [-2.27, 8.01, 7.4], [-0.53, 7.91, 7.03], [1.93, 6.41, 7.85], [0.04, 6.36, 7.88], [-0.01, 9.66, 7.91], [-2.77, 9.68, 8.01], [4.61, 6.38, 9.85], [2.46, 6.29, 9.88], [-2.37, 9.66, 9.93], [-0.5, 9.54, 9.93], [-2.96, 8.08, 10.74], [0.08, 1.21, 10.81], [-0.01, 11.3, 10.85], [2.16, 4.48, 10.9], [-0.31, 8.01, 12.71], [-2.47, 7.97, 12.74], [2.56, 4.5, 12.78], [-0.5, 11.18, 12.84], [1.97, 2.95, 13.65], [0.09, 2.85, 13.71], [-0.0, 12.94, 13.75], [2.16, 6.12, 13.78], [-0.31, 9.64, 15.61], [-2.47, 9.59, 15.63], [2.56, 6.12, 15.68], [-0.5, 12.8, 15.74], [1.97, 4.58, 16.55], [0.09, 4.47, 16.6], [-0.0, 7.78, 16.65], [-2.77, 7.74, 16.67], [-0.31, 11.26, 18.51], [2.46, 4.44, 18.53], [-2.38, 7.75, 18.57], [-0.5, 7.64, 18.63], [1.97, 6.2, 19.44], [0.09, 6.1, 19.5], [-0.0, 9.41, 19.55], [-2.77, 9.37, 19.57], [-0.32, 12.91, 21.4], [2.45, 6.09, 21.44], [-2.38, 9.38, 21.48], [-0.5, 9.29, 21.51], [-2.96, 7.86, 22.41], [0.09, 0.97, 22.39], [0.01, 11.06, 22.39], [2.12, 4.21, 22.47], [-0.34, 7.75, 24.24], [-2.51, 7.75, 24.44], [2.54, 4.21, 24.33], [-0.55, 10.92, 24.32], [1.91, 2.82, 25.52], [-0.0, 2.61, 25.32], [-0.12, 12.74, 25.25], [2.14, 5.8, 25.4], [-0.44, 4.73, 7.08], [-2.42, 4.68, 6.92], [2.67, 8.01, 7.4], [-0.53, 1.12, 7.03], [-3.0, 6.41, 7.85], [0.04, 13.14, 7.88], [-0.01, 2.88, 7.91], [2.16, 9.68, 8.01], [-0.33, 6.38, 9.85], [-2.48, 6.29, 9.88], [2.57, 9.66, 9.93], [-0.5, 2.75, 9.93], [1.97, 8.08, 10.74], [0.08, 7.99, 10.81], [-0.01, 4.52, 10.85], [-2.78, 4.48, 10.9], [-0.31, 1.23, 12.71], [2.46, 7.97, 12.74], [-2.38, 4.5, 12.78], [-0.5, 4.39, 12.84], [1.97, 9.74, 13.65], [0.09, 9.63, 13.71], [-0.0, 6.16, 13.75], [-2.77, 6.12, 13.78], [-0.31, 2.85, 15.61], [2.46, 9.59, 15.63], [-2.38, 6.12, 15.68], [-0.5, 6.02, 15.74], [-2.96, 4.58, 16.55], [0.09, 11.26, 16.6], [-0.0, 1.0, 16.65], [2.16, 7.74, 16.67], [-0.31, 4.48, 18.51], [-2.47, 4.44, 18.53], [2.56, 7.75, 18.57], [-0.5, 0.86, 18.63], [-2.96, 6.2, 19.44], [0.09, 12.88, 19.5], [-0.0, 2.63, 19.55], [2.16, 9.37, 19.57], [-0.31, 6.13, 21.39], [-2.47, 6.11, 21.44], [2.56, 9.37, 21.46], [-0.49, 2.5, 21.51], [1.97, 7.84, 22.39], [0.09, 7.74, 22.38], [-0.03, 4.27, 22.41], [-2.77, 4.22, 22.39], [-0.35, 1.03, 24.24], [2.42, 7.76, 24.42], [-2.37, 4.26, 24.26], [-0.5, 4.15, 24.38], [1.91, 9.59, 25.2], [0.02, 9.38, 25.21], [-0.04, 5.94, 25.33], [-2.89, 5.83, 25.15], [3.68, 8.37, 37.9], [1.44, 9.72, 37.62], [-0.15, 8.37, 35.92], [2.52, 8.37, 35.62], [1.02, 9.72, 33.84], [-1.27, 2.94, 33.49], [2.15, 8.37, 31.77], [-0.12, 9.73, 31.44], [-1.61, 2.93, 29.7], [1.07, 8.36, 29.33], [-0.49, 9.74, 27.7], [2.12, 9.66, 27.19], [-1.25, 4.3, 37.9], [-3.49, 5.65, 37.62], [-0.15, 11.08, 35.92], [-2.42, 4.3, 35.62], [-3.92, 5.65, 33.84], [-1.27, 5.65, 33.49], [-2.78, 4.29, 31.77], [-0.12, 12.43, 31.44], [-1.62, 5.65, 29.69], [1.07, 11.07, 29.33], [-0.48, 12.42, 27.76], [-2.79, 5.73, 27.21], [-1.25, 7.01, 37.9], [-3.49, 8.37, 37.62], [-0.15, 0.23, 35.92], [-2.42, 7.01, 35.62], [1.02, 1.58, 33.84], [-1.27, 8.37, 33.49], [-2.78, 7.01, 31.77], [-0.12, 1.58, 31.43], [-1.63, 8.38, 29.71], [-3.87, 7.04, 29.33], [-0.56, 1.58, 27.65], [-2.76, 8.42, 27.34], [-1.25, 9.72, 37.9], [1.44, 4.3, 37.62], [-0.15, 2.94, 35.92], [-2.42, 9.72, 35.62], [1.02, 4.3, 33.84], [-1.27, 11.08, 33.49], [-2.77, 9.72, 31.77], [-0.12, 4.29, 31.43], [-1.66, 11.08, 29.7], [1.01, 2.95, 29.32], [-0.63, 4.28, 27.65], [2.17, 4.32, 27.17], [3.68, 5.65, 37.9], [1.44, 7.01, 37.62], [-0.15, 5.65, 35.92], [2.52, 5.65, 35.62], [1.02, 7.01, 33.84], [3.67, 7.01, 33.49], [2.16, 5.65, 31.77], [-0.12, 7.01, 31.42], [3.3, 7.0, 29.72], [1.02, 5.64, 29.32], [-0.54, 7.03, 27.7], [2.18, 6.94, 27.34]], "largest_force_eV_per_A": 0.078}, "run_times": ["structure search with the learned potential PET-MAD and D3 (172 atoms): 267 s on 16 vCPUs (AMD EPYC).", "r²SCAN+rVV10 potentials and edges of a bulk crystal in our DFT code (8 atoms): 4 s on 16 vCPUs (AMD EPYC).", "HSE06 band edges of a bulk crystal in our DFT code (8 atoms): 5 s on 16 vCPUs (AMD EPYC).", "r²SCAN+rVV10 relaxation of a slab in our DFT code, 3 runs (60 to 172 atoms): 57 to 655 s each on 16 vCPUs (Intel Xeon).", "r²SCAN+rVV10 single point of a slab in our DFT code, 3 runs (60 to 172 atoms): 62 to 807 s each on 16 vCPUs (AMD EPYC, Intel Xeon)."]}